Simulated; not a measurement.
{"formula": "Sc3TaO7", "space_group": "Cmcm", "property": "effective masses", "method": {"name": "r²SCAN without spin–orbit coupling or phonons, as the bare bands' conductivity masses, averaged over each edge's carriers at 300 K", "program": "The DFT code and BoltzTraP2 26.3.1", "known_error": "In our tests against HSE06 with spin–orbit coupling, r²SCAN's mean masses were 8% off for the electrons of 12 semiconductors and 13% off for the holes of nine, which were mostly too light."}, "notes": ["A carrier's mass is the harmonic mean over directions.", "The distance to the next band is the least at one k-point, among the states within 0.1 eV of the edge.", "Spin–orbit coupling on its heavy atoms can change the masses markedly.", "Coordinates of k are in the reciprocal axes of the conventional cell.", "The remaining notes are on the crystal's structure and ground state.", "In a wide-gap oxide of Ti, V, Nb, Ta, Mo or W, the gap in r²SCAN is typically 0 to 15% below the measured edge of absorption, by our tests."], "values": {"electron_mass_mₑ": 1.5, "electron_masses_by_direction_mₑ": {"along c": 1.1, "along a": 1.6, "along b": 2.2}, "electron_density_of_states_mass_mₑ": 1.4, "effective_density_of_conduction_states_at_300_K_per_cm3": 4e+19, "conduction_bottom_at": "zone-boundary point k = (0, 1, 0)", "distance_to_the_next_conduction_band_eV": 0.36, "hole_mass_mₑ": 1.8, "hole_masses_by_direction_mₑ": {"along a": 1.1, "along c": 2.1, "along b": 2.8}, "hole_density_of_states_mass_mₑ": 1.9, "effective_density_of_valence_states_at_300_K_per_cm3": 6.5e+19, "valence_top_at": "zone-boundary point k = (0, 1, 0)", "distance_to_the_next_valence_band_eV": 0.08}, "structure": {"cell": {"a": 7.063, "b": 9.992, "c": 7.141}, "sites": [["Sc", "4a", 0, 0, 0], ["Sc", "8g", 0.2309, 0.2644, 0.25], ["Ta", "4b", 0, 0.5, 0], ["O", "4c", 0, 0.1425, 0.25], ["O", "4c", 0, 0.4186, 0.25], ["O", "4c", 0, 0.8724, 0.25], ["O", "16h", 0.2055, 0.3725, 0.5392]], "relaxed_in": "r²SCAN", "starting_structure": "a guess, made by putting other elements into another crystal's structure, and relaxing or resizing it with learned potentials"}, "ground_state": {"method": "r²SCAN", "program": "dft", "energy_above_hull_meV_per_atom": 108, "magnetic_order": "none"}, "notes_on_the_results": {"notes": ["The remaining notes are on the crystal's structure and ground state.", "Another structure of this formula, one built by analogy with a form of Y₃TaO₇, in space group C222_1, lies 13 meV per atom below the crystal."]}, "run_times": {"this_property": ["r²SCAN single point with band energies, 5 runs (22 atoms, 48 k-points): from 8 s (bands at 42 k-points) to 21 s (bands at 204 k-points) on 16 vCPUs (AMD EPYC), summing to 86 s.", "BoltzTraP2, band interpolation and Boltzmann transport (22 atoms, 7 bands, 389 irreducible k-points): 5 s on 4 vCPUs (AMD EPYC).", "Together these used 23 vCPU-minutes."]}}